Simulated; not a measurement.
{"formula": "PbBiO2At", "space_group": "I4mm", "property": "Bader charges", "method": {"name": "r²SCAN, with Bader's analysis of the density", "program": "our DFT code", "known_error": "In our tests on over 100 crystals, our DFT code's and VASP's mean charges of an element differed by 0.01 e in the median, and by about 0.3 e at most, in perchlorates, where our DFT code's match a calculation with all the electrons."}, "notes": ["A Bader charge is not an oxidation state: in a salt it's usually smaller, and in an alloy it also counts how the atoms share the space.", "Our own script averages the atoms' charges, and gives any maximum of the density on a bond between two like atoms of a non-metal or metalloid to those atoms.", "The values leave out spin–orbit coupling.", "The remaining notes are on the crystal's structure and ground state.", "Nearly all the compounds of At from which the hull is built are copies of like elements' compounds, so a missing competing phase is likelier than usual.", "Spin–orbit coupling, left out unless a result names it, is strong in At. In our r²SCAN tests it raised four astatides' formation energies by 0.2 eV per At atom, lowered KAtF₄'s by as much, and narrowed the astatides' gaps by up to 0.9 eV.", "The ground state's two gaps alone don't show whether spin–orbit coupling has inverted the bands.", "The gap in r²SCAN is typically 20 to 30% too narrow, by our tests.", "With spin–orbit coupling a gap in r²SCAN is usually too narrow, unless the bands are inverted, so it needn't be nearer the real one than the gap without."], "values": {"mean_charges_e": {"Pb": 1.29, "Bi": 1.78, "O": -1.25, "At": -0.58}, "mean_basin_volumes_Å3": {"Pb": 24.0, "Bi": 20.9, "O": 13.9, "At": 44.5}}, "structure": {"cell": {"a": 4.056, "c": 14.26}, "sites": [["Pb", "2a", 0, 0, 0], ["Bi", "2a", 0, 0, 0.3339], ["O", "4b", 0, 0.5, 0.4083], ["At", "2a", 0, 0, 0.6745]], "relaxed_in": "r²SCAN", "starting_structure": "a guess, made by putting other elements into another crystal's structure, with its cell estimated from like compounds, by learned potentials and a fit to DFT's volumes"}, "ground_state": {"method": "r²SCAN", "program": "our DFT code", "energy_above_hull_meV_per_atom": 0, "magnetic_order": "none"}, "run_times": {"this_property": ["Our DFT code, r²SCAN single point with Bader charges (5 atoms, 400 k-points): 16 s on 4 vCPUs (Intel Xeon)."]}}